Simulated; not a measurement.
{"series": "added HX (0.5 per nm², or 1 for each (1×1) cell of the unreconstructed face), on hydroxylated bixbyite Y₂O₃(111), with 3.1 bridging OH per nm²", "what_changes": "the halogen X", "about": "These values are gathered from the members' own records, and the series may have further members that aren't given here. A pair of members is compared in the methods that have both. The methods disagree on it if two put it in opposite orders, each by more than any stated margin, and it's otherwise too close to tell if one is within that margin. Signs are counted likewise. A percentage is null where the mean size is within the margin. Agreement between methods doesn't show that they're right.", "quantities": [{"quantity": "the mean energy of HX(g) → HX(surface, split or whole), in eV", "methods_and_checks": ["r²SCAN+rVV10, on the lowest structures that a search on learned potentials and DFT's relaxations found. A mean or a change counts from the starting surface. RPBE, rev-vdW-DF2 and HSE06 are single points on the r²SCAN+rVV10 structures and lattice, and of those only rev-vdW-DF2 has dispersion. The cell keeps the untreated lattice, so a modified layer can be strained. Energies have no zero-point, thermal or spin–orbit terms, and none is a barrier. These values haven't been checked against measurements."], "members": [{"member": "F", "note": "The added atoms lie on the surface, and break none of its back bonds. Still whole: 0 of the 1 HF.", "r²SCAN+rVV10": -2.45, "RPBE": -1.9, "rev-vdW-DF2": -2.22, "HSE06": -2.23}, {"member": "Cl", "note": "The added atoms lie on the surface, and break none of its back bonds. Still whole: 0 of the 1 HCl.", "r²SCAN+rVV10": -2.96, "RPBE": -2.18, "rev-vdW-DF2": -2.66, "HSE06": -2.66}], "agreement": {"margin": 0.03, "all methods": {"on_each_member's_sign": {"agree": 2, "disagree": 0}, "on_each_pair's_order": {"agree": 1, "disagree": 0}}, "RPBE against r²SCAN+rVV10": {"on_each_member's_sign": {"agree": 2, "disagree": 0}, "on_each_pair's_order": {"agree": 1, "disagree": 0}, "mean_difference": 0.665, "mean_absolute_difference_as_percent_of_the_mean_size": 24.6, "mean_absolute_difference_in_changes_between_members_as_percent_of_their_mean_size": 45.1}, "rev-vdW-DF2 against r²SCAN+rVV10": {"on_each_member's_sign": {"agree": 2, "disagree": 0}, "on_each_pair's_order": {"agree": 1, "disagree": 0}, "mean_difference": 0.265, "mean_absolute_difference_as_percent_of_the_mean_size": 9.8, "mean_absolute_difference_in_changes_between_members_as_percent_of_their_mean_size": 13.7}, "HSE06 against r²SCAN+rVV10": {"on_each_member's_sign": {"agree": 2, "disagree": 0}, "on_each_pair's_order": {"agree": 1, "disagree": 0}, "mean_difference": 0.26, "mean_absolute_difference_as_percent_of_the_mean_size": 9.6, "mean_absolute_difference_in_changes_between_members_as_percent_of_their_mean_size": 15.7}}}, {"quantity": "the rise of the vacuum level over the slab's inside, in eV", "methods_and_checks": ["r²SCAN+rVV10, on the lowest structures that a search on learned potentials and DFT's relaxations found. A mean or a change counts from the starting surface. RPBE, rev-vdW-DF2 and HSE06 are single points on the r²SCAN+rVV10 structures and lattice, and of those only rev-vdW-DF2 has dispersion. The cell keeps the untreated lattice, so a modified layer can be strained. Energies have no zero-point, thermal or spin–orbit terms, and none is a barrier. These values haven't been checked against measurements."], "members": [{"member": "F", "r²SCAN+rVV10": 0.06, "RPBE": 0.06, "rev-vdW-DF2": 0.05, "HSE06": 0.07}, {"member": "Cl", "r²SCAN+rVV10": 0.3, "RPBE": 0.3, "rev-vdW-DF2": 0.28, "HSE06": 0.31}], "agreement": {"margin": 0.03, "all methods": {"on_each_member's_sign": {"agree": 2, "disagree": 0}, "on_each_pair's_order": {"agree": 1, "disagree": 0}}, "RPBE against r²SCAN+rVV10": {"on_each_member's_sign": {"agree": 2, "disagree": 0}, "on_each_pair's_order": {"agree": 1, "disagree": 0}, "mean_difference": 0.0, "mean_absolute_difference_as_percent_of_the_mean_size": 0.0, "mean_absolute_difference_in_changes_between_members_as_percent_of_their_mean_size": 0.0}, "rev-vdW-DF2 against r²SCAN+rVV10": {"on_each_member's_sign": {"agree": 2, "disagree": 0}, "on_each_pair's_order": {"agree": 1, "disagree": 0}, "mean_difference": -0.015, "mean_absolute_difference_as_percent_of_the_mean_size": 8.3, "mean_absolute_difference_in_changes_between_members_as_percent_of_their_mean_size": 4.2}, "HSE06 against r²SCAN+rVV10": {"on_each_member's_sign": {"agree": 2, "disagree": 0}, "on_each_pair's_order": {"agree": 1, "disagree": 0}, "mean_difference": 0.01, "mean_absolute_difference_as_percent_of_the_mean_size": 5.6, "mean_absolute_difference_in_changes_between_members_as_percent_of_their_mean_size": 0.0}}}, {"quantity": "the energy to take off H₂O(g), in eV", "methods_and_checks": ["r²SCAN+rVV10. Each value is one local removal from the lowest structure that a search found, with ligands from within 5 Å. What stays behind was only relaxed, so a value is an upper bound, and can jump by several eV between members with the atom that was within reach and how well its hole heals. All the methods share those structures, so their agreement doesn't make such a jump a trend in etching. None has been checked against a measurement. RPBE, rev-vdW-DF2 and HSE06 are single points on the r²SCAN+rVV10 structures and lattice, and of those only rev-vdW-DF2 has dispersion. The cell keeps the untreated lattice, so a modified layer can be strained. Energies have no zero-point, thermal or spin–orbit terms, and none is a barrier."], "members": [{"member": "F", "note": "Bonds cut: 2 Y–O and 1 O–H. It had 1 of its 2 ligands, and took 1 from other atoms. With the rest in its lowest known form it would be 1.80 eV in r²SCAN+rVV10.", "r²SCAN+rVV10": 2.21, "RPBE": 1.62, "rev-vdW-DF2": 2.01, "HSE06": 1.95}, {"member": "Cl", "note": "Bonds cut: 3 Y–O and 1 O–H. It had 1 of its 2 ligands, and took 1 from other atoms. With the rest in its lowest known form it would be 1.86 eV in r²SCAN+rVV10.", "r²SCAN+rVV10": 2.2, "RPBE": 1.61, "rev-vdW-DF2": 2.0, "HSE06": 1.89}], "agreement": {"margin": 0.03, "all methods": {"on_each_member's_sign": {"agree": 2, "disagree": 0}, "on_each_pair's_order": {"agree": 0, "disagree": 0, "too_close_to_tell": 1}}, "RPBE against r²SCAN+rVV10": {"on_each_member's_sign": {"agree": 2, "disagree": 0}, "on_each_pair's_order": {"agree": 0, "disagree": 0, "too_close_to_tell": 1}, "mean_difference": -0.59, "mean_absolute_difference_as_percent_of_the_mean_size": 26.8, "mean_absolute_difference_in_changes_between_members_as_percent_of_their_mean_size": null}, "rev-vdW-DF2 against r²SCAN+rVV10": {"on_each_member's_sign": {"agree": 2, "disagree": 0}, "on_each_pair's_order": {"agree": 0, "disagree": 0, "too_close_to_tell": 1}, "mean_difference": -0.2, "mean_absolute_difference_as_percent_of_the_mean_size": 9.1, "mean_absolute_difference_in_changes_between_members_as_percent_of_their_mean_size": null}, "HSE06 against r²SCAN+rVV10": {"on_each_member's_sign": {"agree": 2, "disagree": 0}, "on_each_pair's_order": {"agree": 0, "disagree": 0, "too_close_to_tell": 1}, "mean_difference": -0.285, "mean_absolute_difference_as_percent_of_the_mean_size": 12.9, "mean_absolute_difference_in_changes_between_members_as_percent_of_their_mean_size": null}}}]}